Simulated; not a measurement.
{"formula": "Ba2Ga2O5", "space_group": "Imma", "property": "Raman spectrum", "method": {"name": "harmonic modes at Γ, from force constants, Born charges and Raman tensors by perturbation theory in r²SCAN, with Placzek's formula for a powder's areas at 532 nm and 300 K, off resonance", "program": "The DFT code, with our own scripts for the modes, their symmetries and their areas", "known_error": "In our tests on 40 insulators, half of 110 measured Raman lines were met within 1.4%, and nine in ten within 7%; none of those crystals had an imaginary mode at Γ."}, "notes": ["Strongest means of largest area. Widths aren't calculated, and a narrow line may stand taller.", "A mode whose frequency is imaginary or zero has no Raman strength.", "Only a few kinds of bond are examined in naming a mode's motion, so it may also stretch others.", "A negative frequency is an imaginary one.", "Wavevectors q are in the reciprocal axes of the conventional cell. After ≡ comes the shortest equivalent one.", "The remaining notes are on the crystal's structure and ground state.", "The gap in r²SCAN is typically 20 to 30% too narrow, by our tests."], "caution": "Some of these results are doubtful; see the notes after them.", "structure": {"cell": {"a": 5.769, "b": 15.347, "c": 5.87}, "sites": [["Ba", "8h", 0, 0.1176, 0.5007], ["Ga", "4a", 0, 0, 0], ["Ga", "4e", 0, 0.25, 0.0579], ["O", "4c", 0.25, 0.25, 0.25], ["O", "8g", 0.25, 0.0073, 0.25], ["O", "8h", 0, 0.1392, 0.9424]], "relaxed_in": "r²SCAN", "starting_structure": "a guess, made by putting other elements into another crystal's structure, and relaxing or resizing it with learned potentials"}, "values": {"lines_allowed_by_symmetry": 21, "strongest_line_cm-1": null, "strongest_line_percent_of_area": null, "strongest_line_efficiency_1e-9_per_cm_per_sr": null, "total_efficiency_1e-9_per_cm_per_sr": null, "lines": [{"frequency_cm-1": -195, "symmetry": "B1g", "area_percent_of_strongest": null, "kinetic_energy_and_motion": "O 100%; stretches Ga–O"}, {"frequency_cm-1": 64, "symmetry": "B3g", "area_percent_of_strongest": null, "kinetic_energy_and_motion": "O 43%, Ba 39%, Ga 18%"}, {"frequency_cm-1": 95, "symmetry": "B1g", "area_percent_of_strongest": null, "kinetic_energy_and_motion": "Ba 99%"}, {"frequency_cm-1": 118, "symmetry": "B2g", "area_percent_of_strongest": null, "kinetic_energy_and_motion": "Ba 98%"}, {"frequency_cm-1": 127, "symmetry": "B3g", "area_percent_of_strongest": null, "kinetic_energy_and_motion": "Ba 61%, O 22%, Ga 18%"}, {"frequency_cm-1": 129, "symmetry": "Ag", "area_percent_of_strongest": null, "kinetic_energy_and_motion": "Ba 95%"}, {"frequency_cm-1": 132, "symmetry": "B3g", "area_percent_of_strongest": null, "kinetic_energy_and_motion": "Ba 98%"}, {"frequency_cm-1": 155, "symmetry": "Ag", "area_percent_of_strongest": null, "kinetic_energy_and_motion": "Ba 96%"}, {"frequency_cm-1": 229, "symmetry": "B2g", "area_percent_of_strongest": null, "kinetic_energy_and_motion": "O 85%"}, {"frequency_cm-1": 240, "symmetry": "B1g", "area_percent_of_strongest": null, "kinetic_energy_and_motion": "O 100%"}, {"frequency_cm-1": 249, "symmetry": "B1g", "area_percent_of_strongest": null, "kinetic_energy_and_motion": "O 99%"}, {"frequency_cm-1": 263, "symmetry": "Ag", "area_percent_of_strongest": null, "kinetic_energy_and_motion": "Ga 54%, O 39%"}, {"frequency_cm-1": 279, "symmetry": "B3g", "area_percent_of_strongest": null, "kinetic_energy_and_motion": "O 55%, Ga 43%"}, {"frequency_cm-1": 315, "symmetry": "Ag", "area_percent_of_strongest": null, "kinetic_energy_and_motion": "O 65%, Ga 33%"}, {"frequency_cm-1": 327, "symmetry": "B2g", "area_percent_of_strongest": null, "kinetic_energy_and_motion": "Ga 53%, O 46%"}, {"frequency_cm-1": 339, "symmetry": "Ag", "area_percent_of_strongest": null, "kinetic_energy_and_motion": "O 95%"}, {"frequency_cm-1": 348, "symmetry": "B2g", "area_percent_of_strongest": null, "kinetic_energy_and_motion": "O 68%, Ga 31%"}, {"frequency_cm-1": 437, "symmetry": "B3g", "area_percent_of_strongest": null, "kinetic_energy_and_motion": "O 99%"}, {"frequency_cm-1": 485, "symmetry": "B3g", "area_percent_of_strongest": null, "kinetic_energy_and_motion": "O 95%; stretches Ga–O"}, {"frequency_cm-1": 648, "symmetry": "Ag", "area_percent_of_strongest": null, "kinetic_energy_and_motion": "O 97%; stretches Ga–O"}, {"frequency_cm-1": 649, "symmetry": "B3g", "area_percent_of_strongest": null, "kinetic_energy_and_motion": "O 85%; stretches Ga–O"}], "optical_modes_by_where_symmetry_allows_them": {"Raman": "6Ag + 4B1g + 4B2g + 7B3g", "infrared": "10B1u + 8B2u + 7B3u", "neither Raman nor infrared": "5Au"}, "mean_electronic_permittivity": 4.25}, "ground_state": {"method": "r²SCAN", "program": "dft", "energy_above_hull_meV_per_atom": 100, "magnetic_order": "none"}, "notes_on_the_results": {"notes": ["By the unsettled areas, the line of largest area above 50 cm⁻¹, at 648 cm⁻¹ and of symmetry Ag, has an efficiency of 226 × 10⁻⁹ per cm and steradian, and 38% of the area of all the lines above 50 cm⁻¹. Together, they have 601 × 10⁻⁹ per cm and steradian.", "No strongest line or area counts as a value, since the structure is unstable as calculated.", "In the vibration at 648 cm⁻¹, with the largest move of an atom taken as 0.1 Å, the first-order changes of length include −0.08 to +0.10 Å for Ga–O (1.83 to 2.16 Å long, and changing most at 1.83) and −0.05 to +0.01 Å for Ba–O (2.61 to 2.92 Å long, and changing most at 2.61).", "For the three strongest lines by the unsettled areas, the sites with at least 15% of the kinetic energy are: O3 (96%) in the Ag line at 648 cm⁻¹; O2 (44%), Ga2 (33%) and O3 (22%) in the Ag line at 315 cm⁻¹; O3 (48%) and O2 (47%) in the Ag line at 339 cm⁻¹. An element's sites are numbered in the structure's order.", "With a least direct gap of only 1.78 eV in r²SCAN, the Raman strengths are rough, and in our test a gap of 1.2 eV gave ZnO the wrong strongest line. They grow fast as a gap narrows, so any error in the gap shows in them, and a laser of 2.33 eV that is near the real gap, or above it, gives other strengths, by resonance.", "An imaginary frequency means that in r²SCAN the crystal would distort along that vibration. Moving the atoms along the vibration at 195i cm⁻¹ would lower the space group to C2/c.", "Its harmonic spectrum, by frozen waves, has a mode of 195i cm⁻¹ at the zone-boundary point q = (0, 0, 1) ≡ (0, 1, 0), so the crystal may distort at 0 K, and all of this is for the undistorted structure.", "The remaining notes are on the crystal's structure and ground state.", "Learned potentials relaxed some other structures of this formula and put them higher, and DFT didn't calculate them, so one may still be lower."]}, "run_times": {"this_property": ["r²SCAN DFPT Γ-point phonons, permittivity and Born charges with their ground state (18 atoms, 64 k-points, further k-points of its own for the field's response): 80 s on 16 vCPUs (AMD EPYC).", "r²SCAN DFPT Raman tensors and χ⁽²⁾ with their ground state (18 atoms, 4×4×4 k-mesh, 7×7×7 k-mesh for the density and further k-points of its own for the field's response): 10 min on 16 vCPUs (Intel Xeon).", "Together these used 3.1 vCPU-hours."]}}